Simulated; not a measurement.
{"formula": "LiH3F4", "space_group": "R-3c", "property": "effective masses", "method": {"name": "r²SCAN without spin–orbit coupling or phonons, as the bare bands' conductivity masses, averaged over each edge's carriers at 300 K", "program": "The DFT code and BoltzTraP2 26.3.1", "known_error": "We have no test on bands as narrow as its holes', whose masses depend strongly on the functional, and whose real carriers often hop as small polarons, while in our tests the electrons' masses of 12 semiconductors were 8% off HSE06's."}, "notes": ["A carrier's mass is the harmonic mean over directions.", "The distance to the next band is the least at one k-point, among the states within 0.1 eV of the edge.", "The remaining notes are on the crystal's structure and ground state.", "The gap of a halide in r²SCAN is typically 25 to 35% too narrow, by our tests."], "caution": "The crystal's structure or ground state is in some doubt; see the notes after the results.", "structure": {"cell": {"a": 5.657, "c": 14.068}, "sites": [["Li", "6b", 0, 0, 0], ["H", "18e", 0.2362, 0, 0.25], ["F", "6a", 0, 0, 0.25], ["F", "18e", 0.4138, 0, 0.25]], "relaxed_in": "r²SCAN", "starting_structure": "a guess, made by putting other elements into another crystal's structure, and relaxing or resizing it with learned potentials"}, "values": {"electron_mass_mₑ": 0.62, "electron_masses_by_direction_mₑ": {"in the ab plane": 0.59, "along c": 0.69}, "electron_density_of_states_mass_mₑ": 0.62, "effective_density_of_conduction_states_at_300_K_per_cm3": 1.2e+19, "conduction_bottom_at": "Γ", "distance_to_the_next_conduction_band_eV": 3.66, "hole_mass_mₑ": 5.2, "hole_masses_by_direction_mₑ": {"in the ab plane": 8.1, "along c": 3.0}, "hole_density_of_states_mass_mₑ": 5.2, "effective_density_of_valence_states_at_300_K_per_cm3": 3e+20, "valence_top_at": "Γ", "distance_to_the_next_valence_band_eV": 0.14}, "ground_state": {"method": "r²SCAN", "program": "dft", "energy_above_hull_meV_per_atom": 7, "magnetic_order": "none"}, "notes_on_the_results": {"notes": ["The remaining notes are on the crystal's structure and ground state.", "The crystal's relaxation moved far from the starting structure."]}, "run_times": {"this_property": ["r²SCAN single point with band energies, 2 runs (16 atoms, 4×4×4 k-mesh): 7 s (bands at 67 k-points) and 8 s (bands at 49 k-points) on 4 vCPUs (Intel Xeon).", "r²SCAN single point with band energies, 3 runs (16 atoms, 4×4×4 k-mesh): from 3 s to 9 s (both of those: bands at 320 k-points) on 16 vCPUs, summing to 18 s.", "BoltzTraP2, band interpolation and Boltzmann transport (16 atoms, 4 bands, 354 irreducible k-points): 6 s on 4 vCPUs (AMD EPYC).", "Together these used 6.2 vCPU-minutes."]}}